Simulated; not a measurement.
{"subject": "Diffusion of Si in place of Ta, with one Ta vacancy, along the (11-22) twin boundary of TaN (WC type)", "series": ["Vacancies, alone or with a guest, diffusing along the (11-22) twin boundary of TaN (WC type), in which the moving element changes", "Diffusion of Si in place of Ta, with one Ta vacancy, along grain boundaries of TaN (WC type), in which the boundary changes"], "method": "Plane-wave PAW r²SCAN, at a cutoff of 510 eV, with no spin–orbit coupling, zero-point energy, tunnelling or entropy. The periodic cell has 208 sites and one defect, 9.7 Å from its images. Its size is fixed, as are the atoms at its second boundary, 14.3 Å away. The perfect crystal's cell has 128 sites, and meshes that are about as dense. The perfect crystal's lowest form was also relaxed in r²SCAN in a cell of 432 sites. That changes its lowest energy by -0.19 eV in r²SCAN, and the segregation energies count from there. PBEsol and RPBE take r²SCAN's change. The perfect crystal's barriers are still the smaller cell's. A learned potential proposed the defect's forms and the hops between them, some of several atoms at once, within about 4.5 Å of the boundary. An optimiser of ours then relaxed on r²SCAN's forces the forms that might be lowest, and the forms and saddles of the lowest routes, aiming at 0.03 eV/Å, on 4 k-points and with a Gaussian smearing of 0.25 eV. Those runs had no spin. It passed by those of the host's hops that the potential, corrected by the case's DFT results, put about 0.3 eV or more under their route's top. Hops in which atoms pass from site to site in a ring round the cell were left out. Each relaxed hop was traced from end to end, in steps that move no atom by more than about 1 Å, so a short one may have no points but its ends and its top. No frequencies were calculated. Each energy is a single point on 24 k-points, with a search for lower electronic states, extrapolated from a smearing of 0.15 eV. There the program solves a few k-points and interpolates to the rest, and the search's trials take a coarser mesh. The other methods are such single points on r²SCAN's deciding structures, on 24 k-points, scaled to their own volume of TaN: PBEsol (480 eV, lengths × 0.9954) and RPBE (480 eV, lengths × 1.0098). Lengths, charges and moments are r²SCAN's. A route is a chain of hops that carries Si on without end, at least partly along the named direction, and its migration barrier is its highest point over that defect's lowest form. A guest and its vacancy or extra atom travel together, within about half the cell's width, so routes on which they part are left out. Of the host's atoms only Ta was sent from site to site, so forms and routes with antisites weren't sought, though any that turned up count. They could raise or lower the barrier. Each migration barrier counts from the lowest state in its own cell, so where the boundary binds the mover it can have a higher one than the crystal and still carry more.", "known_errors": "In random cases without a gap, a second search, twice as hard and on another potential, changed the easiest direction's value by 0.03 eV on average (2% of the mean value), and by over 0.1 eV in 4 of 32, and the other direction's by 0.02 eV on average (1% of the mean value), and by over 0.1 eV in 3 of 32. In tests, mostly of metals' grain boundaries, a new search in a cell of about twice the area changed the easiest direction's value by 0.15 eV on average (8% of the mean value), and by over 0.1 eV in 7 of 12, and the other direction's by 0.13 eV on average (6% of the mean value), and by over 0.1 eV in 3 of 11. One ordered boundary or interface at 0 K isn't a real one, which is more disordered and has many routes. ", "lab_check": "Too few measurements could be compared to pass or fail our migration barriers in conducting compounds. The mean error of r²SCAN was 1.56 eV for 3 loosely measured activation energies of guests in films of TiN (205% of their size, with all of ours too high). Such measurements disagree widely, and a film may have open gaps between its grains.", "clean_boundary": {"method": "r²SCAN", "crystal": "WC type", "disorientation_deg": 103.69, "energy_J_m2": 2.874, "excess_volume_A": 0.91, "work_of_separation_J_m2": 3.83, "roomiest_hole_radius_A": 2.39, "roomiest_hole_radius_in_the_bulk_A": 1.84, "repeat_in_coincidence_cells": 1, "found_by": "A search of 1,150 trials on interatomic potentials, ranked by the learned PET-MAD, varied the grains' slide, the boundary's number of atoms and its repeat, at the crystal's composition. r²SCAN relaxed the lowest candidates, and this is the lowest of those that ended soundly, or the simplest that ties with it."}, "doubts": ["Some of these results are doubtful; see the notes after them."], "in_the_perfect_crystal": [{"defect": "Si in place of Ta, with one Ta vacancy", "searched": {"PET-MAD": {"starts": 41, "forms": 28, "paths": 264}, "r²SCAN": {"forms": 3, "paths": 2, "further_tops_looked_at": 1}}, "forms": [{"form": "A", "Si": {"neighbours_A": {"N": [1.77, 1.77, 1.77]}, "next_atom_beyond_those_A": 3.07, "Voronoi_volume_A3": 11.8, "from_the_nearest_Ta_site_A": 1.02, "Bader_charge_e": 2.43, "moment_muB": -0.01}, "emptiest_Ta_site_before_it_was_emptied": {"neighbours_A": {"N": [2.23, 2.23, 2.23, 2.23, 2.23, 2.23]}, "next_atom_beyond_those_A": 2.88, "Voronoi_volume_A3": 10.8}, "nearest_atom_to_that_site_now_A": 1.87, "Si_to_that_A": 1.87, "over_the_lowest_form_eV": {"r²SCAN": 0.0}}, {"form": "B", "Si": {"neighbours_A": {"N": [1.73, 1.73]}, "next_atom_beyond_those_A": 2.47, "Voronoi_volume_A3": 12.4, "from_the_nearest_Ta_site_A": 1.47, "Bader_charge_e": 1.84, "moment_muB": -0.0}, "emptiest_Ta_site_before_it_was_emptied": {"neighbours_A": {"N": [2.23, 2.23, 2.23, 2.23, 2.23, 2.23]}, "next_atom_beyond_those_A": 2.88, "Voronoi_volume_A3": 10.8}, "nearest_atom_to_that_site_now_A": 1.47, "Si_to_that_A": 1.47, "over_the_lowest_form_eV": {"r²SCAN": 0.49}}], "main_hops": [{"hop": 1, "between_forms": ["B", "B"], "atoms_that_move_A": [["Ta", 3.04], ["Si", 1.56]], "Si_at_the_top": {"neighbours_A": {"N": [1.96, 1.97]}, "next_atom_beyond_those_A": 2.33, "Voronoi_volume_A3": 11.2, "Bader_charge_e": 1.13, "moment_muB": 0.0}, "top_over_its_two_ends_eV": {"r²SCAN": [3.29, 3.29]}, "top_over_the_lowest_form_eV": {"r²SCAN": 3.78}}], "lowest_route_in_any_direction": {"hops_in_a_repeat": 3, "repeat_A": 2.94, "highest_hop": 1, "migration_barrier_eV": {"r²SCAN": 3.78, "PBEsol": 3.64, "RPBE": 3.33}}}], "at_the_boundary": [{"defect": "Si in place of Ta, with one Ta vacancy", "searched": {"PET-MAD": {"starts": 118, "forms": 214, "paths": 757}, "r²SCAN": {"forms": 20, "paths": 18, "further_tops_looked_at": 31}}, "forms": [{"form": "A", "Si": {"height_A": 0.6, "neighbours_A": {"N": [1.79, 1.81]}, "next_atom_beyond_those_A": 2.71, "Voronoi_volume_A3": 15.9, "from_the_nearest_Ta_site_A": 2.13, "Bader_charge_e": 1.06, "moment_muB": 0.0}, "emptiest_Ta_site_before_it_was_emptied": {"height_A": 1.97, "neighbours_A": {"N": [2.16, 2.17, 2.24, 2.27, 2.29]}, "next_atom_beyond_those_A": 2.81, "Voronoi_volume_A3": 14.0}, "nearest_atom_to_that_site_now_A": 2.14, "Si_to_that_A": 2.23, "over_the_lowest_form_eV": {"r²SCAN": 0.0}}, {"form": "B", "Si": {"height_A": 1.12, "neighbours_A": {"N": [1.77, 1.9]}, "next_atom_beyond_those_A": 2.66, "Voronoi_volume_A3": 16.6, "from_the_nearest_Ta_site_A": 1.14, "Bader_charge_e": 1.12, "moment_muB": 0.01}, "emptiest_Ta_site_before_it_was_emptied": {"height_A": 1.97, "neighbours_A": {"N": [2.16, 2.17, 2.24, 2.27, 2.29]}, "next_atom_beyond_those_A": 2.81, "Voronoi_volume_A3": 14.0}, "nearest_atom_to_that_site_now_A": 2.32, "Si_to_that_A": 3.44, "over_the_lowest_form_eV": {"r²SCAN": 1.49}}, {"form": "C", "Si": {"height_A": 0.5, "neighbours_A": {"N": [1.79]}, "next_atom_beyond_those_A": 2.53, "Voronoi_volume_A3": 15.6, "from_the_nearest_Ta_site_A": 2.41, "Bader_charge_e": 0.07}, "emptiest_Ta_site_before_it_was_emptied": {"height_A": 1.97, "neighbours_A": {"N": [2.16, 2.17, 2.24, 2.27, 2.29]}, "next_atom_beyond_those_A": 2.81, "Voronoi_volume_A3": 14.0}, "nearest_atom_to_that_site_now_A": 2.18, "Si_to_that_A": 2.6, "over_the_lowest_form_eV": {"r²SCAN": 1.52}}, {"form": "D", "Si": {"height_A": 0.59, "neighbours_A": {"N": [1.8, 1.83]}, "next_atom_beyond_those_A": 2.56, "Voronoi_volume_A3": 13.4, "from_the_nearest_Ta_site_A": 2.28, "Bader_charge_e": 0.76}, "emptiest_Ta_site_before_it_was_emptied": {"height_A": 3.03, "neighbours_A": {"N": [2.14, 2.15, 2.22, 2.22, 2.23, 2.24]}, "next_atom_beyond_those_A": 2.87, "Voronoi_volume_A3": 10.5}, "nearest_atom_to_that_site_now_A": 2.17, "Si_to_that_A": 3.6, "host_atoms_well_off_their_sites": 1, "over_the_lowest_form_eV": {"r²SCAN": 2.36}}], "main_hops": [{"hop": 1, "between_forms": ["B", "A"], "atoms_that_move_A": [["Ta", 2.73], ["Si", 1.24]], "Si_at_the_top": {"height_A": 1.2, "neighbours_A": {"N": [1.77, 1.85]}, "next_atom_beyond_those_A": 2.52, "Voronoi_volume_A3": 14.8, "Bader_charge_e": 1.21, "moment_muB": 0.02}, "top_over_its_two_ends_eV": {"r²SCAN": [1.08, 2.56]}, "top_over_the_lowest_form_eV": {"r²SCAN": 2.56}}, {"hop": 2, "between_forms": ["D", "C"], "atoms_that_move_A": [["Ta", 1.79]], "Ta_at_the_top": {"height_A": 0.47, "neighbours_A": {"N": [1.97, 2.22, 2.26], "Si": [2.46]}, "next_atom_beyond_those_A": 2.87, "Voronoi_volume_A3": 16.2, "Bader_charge_e": 1.36, "moment_muB": 0.09}, "top_over_its_two_ends_eV": {"r²SCAN": [0.8, 1.64]}, "top_over_the_lowest_form_eV": {"r²SCAN": 3.16}}], "lowest_route_along_[1-100]": {"hops_in_a_repeat": 18, "repeat_A": {"[1-100]": 5.09, "[11-2-3]": 4.12}, "highest_hop": 2, "migration_barrier_eV": {"r²SCAN": 3.16, "PBEsol": 3.07, "RPBE": 2.69}}, "lowest_route_along_[11-2-3]": {"hops_in_a_repeat": 14, "repeat_A": {"[1-100]": 0.0, "[11-2-3]": 4.12}, "highest_hop": 1, "migration_barrier_eV": {"r²SCAN": 2.56, "PBEsol": 2.62, "RPBE": 2.48}}}], "result": {"in the perfect crystal": {"migration_barrier_eV": {"r²SCAN": 3.78, "PBEsol": 3.64, "RPBE": 3.33}}, "along [1-100]": {"migration_barrier_eV": {"r²SCAN": 3.16, "PBEsol": 3.07, "RPBE": 2.69}}, "along [11-2-3]": {"migration_barrier_eV": {"r²SCAN": 2.56, "PBEsol": 2.62, "RPBE": 2.48}}, "segregation_energy_eV_negative_if_bound": {"r²SCAN": -3.57, "PBEsol": -3.21, "RPBE": -3.31}, "easiest_top_over_the_lowest_state_in_the_perfect_crystal_eV": {"r²SCAN": -1.0, "PBEsol": -0.59, "RPBE": -0.84}, "easiest_direction_less_the_perfect_crystal_eV": {"r²SCAN": -1.22, "PBEsol": -1.01, "RPBE": -0.86}, "agreement": "The methods agree on the sign. In r²SCAN, PBEsol and RPBE the migration barrier is lower along the boundary. They span 0.36 eV, or 30% of the largest.", "with_the_segregation_energy_counted": {"about": "That difference plus the segregation energy is the change in the activation energy of the flux that this defect carries, while it's dilute and in equilibrium with the perfect crystal. A strongly bound one soon fills its sites, and then gains less. Another defect may carry more.", "easiest_direction_less_the_perfect_crystal_eV": {"r²SCAN": -4.78, "PBEsol": -4.22, "RPBE": -4.17}, "agreement": "The methods agree on the sign. In r²SCAN, PBEsol and RPBE that flux has a lower activation energy along the boundary. They span 0.61 eV, or 13% of the largest."}, "log10_rates": {"about": "The common logarithm of (kT/h) exp(−E/kT), per second, with that migration barrier as E. The prefactor is assumed, and entropies and correlation are left out, so it may be off by a few powers of ten. It's for a defect that is already there.", "at_100_C": {"easiest direction": {"r²SCAN": -21.7, "PBEsol": -22.5, "RPBE": -20.6, "spread": 1.9}, "perfect crystal": {"r²SCAN": -38.2, "PBEsol": -36.3, "RPBE": -32.1, "spread": 6.1}}, "at_400_C": {"easiest direction": {"r²SCAN": -6.0, "PBEsol": -6.5, "RPBE": -5.4, "spread": 1.1}, "perfect crystal": {"r²SCAN": -15.2, "PBEsol": -14.1, "RPBE": -11.8, "spread": 3.4}}}}, "structures": {"of": "Si in place of Ta, with one Ta vacancy, at the boundary, relaxed in r²SCAN", "cell_A": [[5.0862, 8.2328, 0.0], [-5.0862, 8.2328, 0.0], [0.0, 0.0, 28.5734]], "boundary_at_z_A": 14.29, "symbols": "N N N N N N N N Ta Ta Ta Ta Ta Ta Ta Ta Ta Ta Ta Ta Ta Ta Ta Ta N N N N N N N N N N N N N N N N N N N N N N N N N N N N N N N N N N N N N N N N N N N N N N N N N N N N N N N N N N N N N N N N N N N N N N N N N N N N N N N N N N N N N N N N N N N N N N N N Ta Ta Ta Ta Ta Ta Ta Ta Ta Ta Ta Ta Ta Ta Ta Ta Ta Ta Ta Ta Ta Ta Ta Ta Ta Ta Ta Ta Ta Ta Ta Ta Ta Ta Ta Ta Ta Ta Ta Ta Ta Ta Ta Ta Ta Ta Ta Ta Ta Ta Ta Ta Ta Ta Ta Ta Ta Ta Ta Ta Ta Ta Ta Ta Ta Ta Ta Ta Ta Ta Ta Ta Ta Ta Ta Ta Ta Ta Ta Ta Ta Ta Ta Ta Ta Ta Si", "lowest_form_A": [[2.83, 2.82, 1.04], [2.25, 0.76, 27.53], [2.83, 6.94, 1.04], [2.25, 4.88, 27.53], [2.83, 11.05, 1.04], [2.25, 8.99, 27.53], [2.83, 15.17, 1.04], [2.25, 13.11, 27.53], [1.9, 0.88, 0.98], [4.6, 1.99, 1.97], [0.49, 4.05, 26.61], [3.19, 2.94, 27.6], [1.9, 5.0, 0.98], [4.6, 6.11, 1.97], [0.49, 8.16, 26.61], [3.19, 7.05, 27.6], [1.9, 9.11, 0.98], [4.6, 10.22, 1.97], [0.49, 12.28, 26.61], [3.19, 11.17, 27.6], [1.9, 13.23, 0.98], [4.6, 14.34, 1.97], [0.49, 16.4, 26.61], [3.19, 15.29, 27.6], [0.36, 3.99, 2.12], [2.89, 0.93, 3.01], [0.33, 2.0, 4.05], [2.89, 3.05, 5.09], [0.35, 4.1, 6.12], [2.9, 1.04, 7.15], [0.35, 2.09, 8.18], [2.89, 3.14, 9.23], [0.36, 0.08, 10.28], [2.96, 1.12, 11.19], [0.29, 2.24, 12.18], [2.92, 3.56, 13.33], [2.21, 1.23, 15.34], [4.68, 0.14, 16.4], [2.28, 3.22, 17.34], [4.75, 2.11, 18.33], [2.18, 1.08, 19.36], [4.74, 0.02, 20.39], [2.19, 3.09, 21.43], [4.74, 2.04, 22.46], [2.2, 0.98, 23.48], [4.76, 4.06, 24.52], [2.2, 2.98, 25.57], [4.72, 1.93, 26.45], [0.36, 8.1, 2.12], [2.89, 5.04, 3.01], [0.33, 6.12, 4.05], [2.89, 7.16, 5.09], [0.35, 8.22, 6.12], [2.9, 5.15, 7.16], [0.36, 6.2, 8.18], [2.9, 7.26, 9.21], [0.35, 4.18, 10.25], [2.9, 5.27, 11.3], [0.38, 6.35, 12.14], [2.8, 7.51, 13.24], [2.21, 5.41, 15.33], [4.69, 4.21, 16.36], [2.19, 7.33, 17.28], [4.75, 6.23, 18.33], [2.18, 5.18, 19.35], [4.74, 4.14, 20.39], [2.19, 7.2, 21.42], [4.74, 6.15, 22.46], [2.2, 5.1, 23.48], [4.75, 8.17, 24.52], [2.2, 7.1, 25.57], [4.72, 6.04, 26.45], [0.36, 12.22, 2.12], [2.89, 9.16, 3.01], [0.33, 10.24, 4.05], [2.89, 11.28, 5.09], [0.35, 12.34, 6.12], [2.9, 9.27, 7.15], [0.35, 10.32, 8.17], [2.89, 11.38, 9.2], [0.35, 8.31, 10.24], [2.89, 9.39, 11.3], [0.36, 10.44, 12.16], [2.84, 11.62, 13.24], [2.34, 9.57, 15.34], [4.75, 8.33, 16.35], [2.21, 11.43, 17.28], [4.69, 10.32, 18.44], [2.19, 9.3, 19.36], [4.74, 8.24, 20.4], [2.19, 11.32, 21.43], [4.74, 10.27, 22.46], [2.19, 9.21, 23.48], [4.75, 12.29, 24.52], [2.2, 11.21, 25.57], [4.72, 10.16, 26.45], [0.36, 16.34, 2.12], [2.89, 13.28, 3.0], [0.33, 14.36, 4.05], [2.89, 15.4, 5.09], [0.35, 16.45, 6.12], [2.9, 13.39, 7.15], [0.35, 14.44, 8.19], [2.9, 15.49, 9.2], [0.34, 12.44, 10.24], [2.9, 13.5, 11.26], [0.4, 14.6, 12.2], [2.93, 15.53, 13.2], [2.24, 13.6, 15.34], [4.66, 12.57, 16.37], [2.17, 15.57, 17.33], [4.75, 14.46, 18.33], [2.19, 13.43, 19.38], [4.74, 12.36, 20.38], [2.19, 15.44, 21.43], [4.74, 14.38, 22.45], [2.2, 13.33, 23.48], [4.76, 16.41, 24.52], [2.2, 15.33, 25.57], [4.72, 14.28, 26.45], [2.03, 2.99, 3.03], [4.59, 4.07, 4.06], [2.05, 1.0, 5.09], [4.59, 2.05, 6.12], [2.05, 3.1, 7.16], [4.59, 0.03, 8.17], [2.06, 1.08, 9.22], [4.59, 2.12, 10.23], [2.02, 3.13, 11.35], [4.55, 0.08, 12.31], [3.06, 3.16, 15.3], [3.03, 1.14, 17.31], [0.47, 0.08, 18.34], [3.04, 3.13, 19.36], [0.48, 2.08, 20.4], [3.04, 1.03, 21.43], [0.5, 4.1, 22.45], [3.04, 3.05, 23.48], [0.5, 2.01, 24.52], [3.06, 0.93, 25.54], [2.03, 7.11, 3.03], [4.59, 8.19, 4.06], [2.05, 5.11, 5.1], [4.59, 6.16, 6.12], [2.05, 7.21, 7.15], [4.59, 4.15, 8.19], [2.06, 5.18, 9.23], [4.61, 6.26, 10.27], [2.05, 7.34, 11.27], [4.62, 4.18, 12.33], [1.88, 5.36, 13.31], [3.13, 7.37, 15.24], [0.46, 6.24, 16.24], [3.05, 5.23, 17.3], [0.48, 4.09, 18.26], [3.04, 7.24, 19.36], [0.5, 6.18, 20.37], [3.04, 5.14, 21.42], [0.5, 8.21, 22.45], [3.04, 7.16, 23.48], [0.5, 6.12, 24.52], [3.06, 5.05, 25.54], [2.03, 11.23, 3.03], [4.59, 12.3, 4.06], [2.05, 9.23, 5.09], [4.59, 10.28, 6.12], [2.04, 11.33, 7.15], [4.59, 8.26, 8.19], [2.06, 9.32, 9.2], [4.59, 10.36, 10.24], [2.04, 11.45, 11.26], [4.62, 8.41, 12.42], [1.9, 9.46, 13.32], [3.21, 11.62, 15.26], [0.48, 10.37, 16.23], [3.08, 9.38, 17.32], [0.49, 8.29, 18.32], [3.04, 11.35, 19.38], [0.5, 10.3, 20.39], [3.04, 9.26, 21.43], [0.5, 12.33, 22.46], [3.04, 11.28, 23.48], [0.5, 10.24, 24.52], [3.06, 9.16, 25.54], [2.03, 15.34, 3.03], [4.59, 16.42, 4.06], [2.05, 13.34, 5.09], [4.59, 14.4, 6.12], [2.05, 15.45, 7.15], [4.6, 12.38, 8.18], [2.05, 13.44, 9.2], [4.6, 14.48, 10.23], [2.07, 15.56, 11.28], [4.61, 12.44, 12.32], [1.93, 13.55, 13.3], [3.1, 15.64, 15.2], [0.49, 14.46, 16.25], [3.03, 13.5, 17.33], [0.49, 12.4, 18.33], [3.03, 15.49, 19.37], [0.5, 14.42, 20.39], [3.04, 13.38, 21.42], [0.5, 16.44, 22.46], [3.04, 15.4, 23.48], [0.5, 14.36, 24.52], [3.06, 13.28, 25.54], [0.7, 0.37, 14.88]], "top_of_the_easiest_route_A": [[2.83, 2.82, 1.04], [2.25, 0.76, 27.53], [2.83, 6.94, 1.04], [2.25, 4.88, 27.53], [2.83, 11.05, 1.04], [2.25, 8.99, 27.53], [2.83, 15.17, 1.04], [2.25, 13.11, 27.53], [1.9, 0.88, 0.98], [4.6, 1.99, 1.97], [0.49, 4.05, 26.61], [3.19, 2.94, 27.6], [1.9, 5.0, 0.98], [4.6, 6.11, 1.97], [0.49, 8.16, 26.61], [3.19, 7.05, 27.6], [1.9, 9.11, 0.98], [4.6, 10.22, 1.97], [0.49, 12.28, 26.61], [3.19, 11.17, 27.6], [1.9, 13.23, 0.98], [4.6, 14.34, 1.97], [0.49, 16.4, 26.61], [3.19, 15.29, 27.6], [0.37, 3.99, 2.12], [2.89, 0.93, 3.01], [0.34, 2.0, 4.05], [2.9, 3.05, 5.09], [0.36, 4.1, 6.12], [2.9, 1.04, 7.14], [0.36, 2.09, 8.19], [2.92, 3.14, 9.21], [0.36, 0.06, 10.26], [2.84, 1.19, 11.25], [0.41, 2.17, 12.22], [2.89, 3.36, 13.23], [2.14, 1.54, 15.26], [4.66, 0.18, 16.28], [2.17, 3.25, 17.28], [4.71, 2.08, 18.3], [2.18, 1.09, 19.34], [4.72, 0.02, 20.38], [2.18, 3.09, 21.41], [4.72, 2.03, 22.44], [2.19, 0.99, 23.48], [4.75, 4.06, 24.52], [2.19, 2.98, 25.57], [4.72, 1.93, 26.45], [0.37, 8.1, 2.12], [2.89, 5.04, 3.01], [0.34, 6.12, 4.05], [2.9, 7.16, 5.09], [0.36, 8.22, 6.11], [2.91, 5.15, 7.15], [0.37, 6.2, 8.17], [2.92, 7.26, 9.21], [0.36, 4.18, 10.25], [2.94, 5.28, 11.29], [0.42, 6.22, 12.15], [2.84, 7.47, 13.24], [2.48, 5.41, 15.27], [4.73, 4.3, 16.43], [2.29, 7.35, 17.31], [4.74, 6.24, 18.34], [2.17, 5.2, 19.34], [4.71, 4.12, 20.39], [2.18, 7.21, 21.43], [4.72, 6.15, 22.46], [2.19, 5.1, 23.48], [4.75, 8.18, 24.52], [2.19, 7.1, 25.57], [4.72, 6.04, 26.45], [0.37, 12.22, 2.12], [2.89, 9.16, 3.01], [0.34, 10.24, 4.05], [2.9, 11.28, 5.09], [0.36, 12.34, 6.13], [2.91, 9.27, 7.15], [0.37, 10.32, 8.18], [2.92, 11.38, 9.21], [0.41, 8.28, 10.12], [2.88, 9.38, 11.32], [0.41, 10.55, 12.17], [2.85, 11.59, 13.25], [2.19, 9.53, 15.3], [4.72, 8.39, 16.39], [2.15, 11.42, 17.31], [4.73, 10.38, 18.33], [2.16, 9.29, 19.35], [4.72, 8.26, 20.4], [2.17, 11.31, 21.43], [4.72, 10.27, 22.46], [2.19, 9.22, 23.48], [4.75, 12.29, 24.52], [2.19, 11.21, 25.57], [4.72, 10.16, 26.45], [0.37, 16.34, 2.12], [2.89, 13.28, 3.01], [0.34, 14.35, 4.06], [2.9, 15.4, 5.09], [0.36, 16.45, 6.12], [2.91, 13.39, 7.15], [0.37, 14.43, 8.19], [2.92, 15.5, 9.22], [0.36, 12.43, 10.25], [2.95, 13.52, 11.3], [0.44, 14.57, 12.17], [3.06, 15.74, 13.37], [2.31, 13.63, 15.37], [4.61, 12.49, 16.4], [2.14, 15.51, 17.38], [4.65, 14.45, 18.44], [2.16, 13.41, 19.41], [4.72, 12.37, 20.4], [2.18, 15.44, 21.43], [4.72, 14.39, 22.46], [2.18, 13.33, 23.49], [4.75, 16.41, 24.52], [2.19, 15.33, 25.57], [4.72, 14.28, 26.45], [2.04, 2.99, 3.03], [4.6, 4.07, 4.06], [2.06, 1.0, 5.09], [4.6, 2.05, 6.12], [2.06, 3.09, 7.15], [4.62, 0.03, 8.17], [2.07, 1.09, 9.22], [4.62, 2.07, 10.29], [2.06, 3.19, 11.26], [2.01, 1.2, 13.28], [3.19, 3.33, 15.25], [0.43, 2.17, 16.25], [3.01, 1.11, 17.23], [0.49, 0.07, 18.34], [3.01, 3.13, 19.34], [0.48, 2.09, 20.39], [3.03, 1.03, 21.42], [0.49, 4.1, 22.46], [3.03, 3.05, 23.48], [0.49, 2.01, 24.52], [3.05, 0.93, 25.54], [2.04, 7.11, 3.03], [4.6, 8.18, 4.06], [2.06, 5.11, 5.09], [4.6, 6.16, 6.12], [2.06, 7.21, 7.14], [4.61, 4.13, 8.2], [2.07, 5.2, 9.21], [4.63, 6.24, 10.25], [2.04, 7.34, 11.26], [4.66, 4.22, 12.33], [1.98, 5.29, 13.33], [3.17, 7.38, 15.28], [3.05, 5.3, 17.29], [0.43, 4.22, 18.3], [3.03, 7.26, 19.36], [0.47, 6.2, 20.4], [3.02, 5.14, 21.42], [0.49, 8.21, 22.45], [3.03, 7.16, 23.48], [0.49, 6.12, 24.52], [3.05, 5.05, 25.54], [2.04, 11.23, 3.03], [4.6, 12.3, 4.06], [2.06, 9.23, 5.09], [4.6, 10.28, 6.12], [2.06, 11.33, 7.15], [4.61, 8.26, 8.19], [2.06, 9.31, 9.2], [4.61, 10.35, 10.26], [2.08, 11.45, 11.27], [4.64, 8.29, 12.36], [1.7, 9.43, 13.28], [3.11, 11.49, 15.27], [0.45, 10.4, 16.25], [3.03, 9.36, 17.31], [0.48, 8.2, 18.24], [3.02, 11.35, 19.38], [0.48, 10.28, 20.37], [3.03, 9.26, 21.42], [0.48, 12.32, 22.45], [3.03, 11.28, 23.48], [0.49, 10.24, 24.52], [3.05, 9.16, 25.54], [2.04, 15.34, 3.03], [4.6, 16.42, 4.06], [2.06, 13.34, 5.1], [4.6, 14.4, 6.12], [2.06, 15.45, 7.15], [4.61, 12.38, 8.19], [2.08, 13.44, 9.22], [4.64, 14.5, 10.23], [2.11, 15.58, 11.3], [4.62, 12.42, 12.36], [2.01, 13.58, 13.35], [4.05, 15.02, 15.32], [0.53, 14.5, 16.27], [3.01, 13.46, 17.37], [0.46, 12.4, 18.35], [3.01, 15.48, 19.38], [0.48, 14.43, 20.41], [3.02, 13.38, 21.44], [0.49, 16.45, 22.46], [3.03, 15.4, 23.48], [0.49, 14.36, 24.52], [3.05, 13.28, 25.54], [4.88, -0.64, 13.08]]}, "notes_on_the_results": {"doubts": ["For Si in place of Ta, with one Ta vacancy, in the perfect crystal: the final single point at its highest point in any direction is magnetic, which lowers it by 0.07 eV in r²SCAN, and it wasn't relaxed in that state."]}, "run_times": ["search for forms and paths on the learned potential PET-MAD (207 atoms): 7,532 s on 16 vCPUs (Intel Xeon).", "r²SCAN relaxations of forms, paths and saddles in the DFT code, 20 runs (207 atoms): 26 to 182 s each on one H100.", "force constants on the learned potential PET-MAD, from which DFT's optimiser starts, 16 runs (207 atoms): 53 to 321 s each on 8 vCPUs (AMD EPYC, Intel Xeon).", "search for forms and paths on the learned potential PET-MAD, 13 runs (127 to 207 atoms): 3 to 2,599 s each on 8 vCPUs (AMD EPYC, Intel Xeon).", "r²SCAN single point, with a search for lower electronic states, in the DFT code, 12 runs (127 to 432 atoms): 97 to 419 s each on one H100.", "PBEsol stresses of the perfect crystal, for its lattice, in the DFT code (2 atoms): 7 s on 16 vCPUs (AMD EPYC).", "PBEsol single point, with a search for lower electronic states, in the DFT code, 5 runs (127 to 207 atoms): 26 to 49 s each on one H100.", "RPBE stresses of the perfect crystal, for its lattice, in the DFT code (2 atoms): 10 s on 16 vCPUs (AMD EPYC).", "RPBE single point, with a search for lower electronic states, in the DFT code, 5 runs (127 to 207 atoms): 32 to 73 s each on one H100.", "r²SCAN single point, with a search for lower electronic states, in the DFT code, 2 runs (128 to 208 atoms): 491 to 5,314 s each on 16 vCPUs (AMD EPYC).", "PBEsol single point, with a search for lower electronic states, in the DFT code, 2 runs (128 to 208 atoms): 308 to 922 s each on 16 vCPUs (AMD EPYC).", "RPBE single point, with a search for lower electronic states, in the DFT code, 2 runs (128 to 208 atoms): 261 to 1,080 s each on 16 vCPUs (AMD EPYC).", "r²SCAN relaxations of forms, paths and saddles in the DFT code, 5 runs (127 atoms): 738 to 4,443 s each on 8 vCPUs (AMD EPYC 9755).", "r²SCAN relaxation (127 atoms): 532 s on 8 vCPUs (Intel Xeon).", "r²SCAN relaxation (431 atoms): 48 s on one H100."]}